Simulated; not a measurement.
{"formula": "Mn2Al9", "space_group": "P2_1/c", "property": "orbital make-up of the electronic states", "method": {"name": "r²SCAN, with Löwdin's projections of the states", "program": "our DFT code", "known_error": "In our tests on 61 crystals, our DFT code and VASP agreed within 0.05 eV on a centre and 1 point on a share nine times in ten, but another choice of orbitals often changes a share by 10 to 60% of itself, and typically moves a centre by 0.1 eV, or by 0.3 for an early metal's d and 0.7 for a metal's p."}, "notes": ["Our DFT code projects the states on free atoms' orbitals, made orthogonal by Löwdin's method, and our own script averages over energy, so counts and shares are approximate.", "A shell's centre is the mean energy of the middle 80% of its filled states, over all its element's atoms, and its marks are the means around their 10% and 90% points. Its count includes its share of the bonds, so a formally empty shell has one too.", "Energies are from the Fermi level, and states are counted down to −12 eV, or −17 for Al 3p. A shell may have gaps between its marks, so its centre is a mean and needn't be a level. Weight in a distant band can pull a mark far out, and the centre too.", "Densities of states are of both spins, and are converged to about 5%, except beside narrow peaks and in dips. Those at the Fermi level are averaged over about 0.1 eV, so beside a steep edge they take in its tail.", "The rest of the states lies in shells that aren't named, such as most elements' outer s, or in no orbital, as between the atoms. Most metals' empty p shells aren't projected on, so their neighbours' counts and shares take in part of that weight.", "The remaining notes are on the crystal's structure and ground state.", "r²SCAN can give a metal moments that are too large, or that the real one lacks, and can choose the wrong order."], "caution": "The crystal's structure or ground state is in some doubt; see the notes after the results.", "values": {"filled_shells": {"Mn 3d": {"electrons_per_atom": 6.1, "centre_eV": -2.05, "lower_mark_eV": -3.9, "upper_mark_eV": -0.5}, "Al 3p": {"electrons_per_atom": 2.1, "centre_eV": -4.03, "lower_mark_eV": -8.3, "upper_mark_eV": -0.9}}, "states_at_the_fermi_level_per_eV_per_atom": 0.44, "mean_states_per_eV_per_atom_in_ranges_from_the_fermi_level": {"−1.5 to 0 eV": 0.52, "−0.3 to 0 eV": 0.44, "0 to 0.3 eV": 0.37, "0 to 1.5 eV": 0.41}, "shares_at_the_fermi_level_percent": {"Mn 3d": 43, "Al 3p": 41, "the rest": 16}, "states_at_the_fermi_level_per_eV_per_atom_of_its_element": {"Mn 3d": 1.04, "Al 3p": 0.22}}, "structure": {"cell": {"a": 6.347, "b": 6.541, "c": 8.338, "beta": 101.89}, "sites": [["Mn", "4e", 0.2881, 0.1106, 0.8746], ["Al", "2a", 0, 0, 0], ["Al", "4e", 0.0662, 0.6977, 0.2227], ["Al", "4e", 0.2145, 0.1123, 0.5633], ["Al", "4e", 0.3626, 0.7459, 0.4909], ["Al", "4e", 0.3925, 0.0568, 0.2327]], "relaxed_in": "r²SCAN", "starting_structure": "a guess, made by putting other elements into another crystal's structure, and relaxing or resizing it with learned potentials"}, "ground_state": {"method": "r²SCAN", "program": "our DFT code", "energy_above_hull_meV_per_atom": 97, "magnetic_order": "antiferromagnetic"}, "notes_on_the_results": {"notes": ["Within 1.5 eV of the Fermi level the density of states, per eV and atom and averaged over about 0.1 eV, is highest (0.62) at −1.10 eV. Within 1.5 eV of the Fermi level it is lowest (0.35) at +0.20 eV.", "The remaining notes are on the crystal's structure and ground state.", "The crystal's relaxation moved far from the starting structure."]}, "run_times": {"this_property": ["Our DFT code, r²SCAN single point with density of states (22 atoms, 180 k-points, 880-point k-mesh for the density of states, spin-polarised): 2.9 min on 16 vCPUs (AMD EPYC)."]}}